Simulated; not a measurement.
{"formula": "Mg9Si5", "space_group": "R-3", "property": "effective masses", "method": {"name": "r²SCAN without spin–orbit coupling or phonons, as the bare bands' conductivity masses, averaged over each edge's carriers at 300 K", "program": "The DFT code and BoltzTraP2 26.3.1", "known_error": "In our tests against HSE06 with spin–orbit coupling, r²SCAN's mean masses were 8% off for the electrons of 12 semiconductors and 13% off for the holes of nine, which were mostly too light."}, "notes": ["A carrier's mass is the harmonic mean over directions.", "The distance to the next band is the least at one k-point, among the states within 0.1 eV of the edge.", "Coordinates of k are in the reciprocal axes of the conventional cell."], "caution": "The crystal's structure or ground state is in some doubt; see the notes after the results.", "structure": {"cell": {"a": 12.355, "c": 12.43}, "sites": [["Mg", "18f", 0.073, 0.2344, 0.0822], ["Mg", "18f", 0.0764, 0.2272, 0.7514], ["Mg", "18f", 0.0757, 0.2338, 0.416], ["Si", "6c", 0, 0, 0.1478], ["Si", "6c", 0, 0, 0.3492], ["Si", "18f", 0.0011, 0.337, 0.2499]], "relaxed_in": "r²SCAN", "starting_structure": "a guess, made by putting other elements into another crystal's structure, and relaxing or resizing it with learned potentials"}, "values": {"electron_mass_mₑ": 0.31, "electron_masses_by_direction_mₑ": {"in the ab plane": 0.34, "along c": 0.26}, "electron_density_of_states_mass_mₑ": 0.69, "effective_density_of_conduction_states_at_300_K_per_cm3": 1.4e+19, "conduction_bottom_at": "zone-boundary point k = (0.5, 0.5, 0)", "distance_to_the_next_conduction_band_eV": 0.2, "hole_mass_mₑ": 0.31, "hole_masses_by_direction_mₑ": {"in the ab plane": 0.68, "along c": 0.15}, "hole_density_of_states_mass_mₑ": 0.63, "effective_density_of_valence_states_at_300_K_per_cm3": 1.3e+19, "valence_top_at": "Γ", "distance_to_the_next_valence_band_eV": 0.0}, "ground_state": {"method": "r²SCAN", "program": "dft", "energy_above_hull_meV_per_atom": 69, "magnetic_order": "none"}, "notes_on_the_results": {"notes": ["The remaining notes are on the crystal's structure and ground state.", "In r²SCAN, a gap as narrow as this crystal's is often half the real one, or less."]}, "run_times": {"this_property": ["r²SCAN single point with band energies, 6 runs (28 atoms, 54 k-points): from 11 s (bands at 23 k-points) to 27 s (bands at 320 k-points) on 16 vCPUs, summing to 2.2 min.", "BoltzTraP2, band interpolation and Boltzmann transport (28 atoms, 7 bands, 703 irreducible k-points): 17 s on 4 vCPUs (AMD EPYC).", "Together these used 37 vCPU-minutes."]}}